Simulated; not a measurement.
{"formula": "Ta12NbO33", "space_group": "C2", "property": "phonon spectrum", "method": {"name": "harmonic phonons by finite displacements in r²SCAN", "program": "Our DFT code for the forces and phonopy 4.13 for the interpolation, with our own scripts for the force constants and sums", "known_error": "In our tests of r²SCAN, 11 of 136 crystals with a measured structure had an imaginary mode, and in 7 crystals whose lowest mode was at 20i to 73i cm⁻¹, VASP's lay within 9 cm⁻¹ of it."}, "notes": ["The force constants are from frozen waves at 6 distinct wavevectors, on a superlattice that is at least 7 Å across.", "The electrons are smeared by 0.15 eV, which weakens any anomaly that comes from the Fermi surface.", "The zone's boundary is listed only where a wave doubles the cell.", "The k-points can move a metal's low modes far: in our tests a denser mesh raised one by half in one metal, and made a large imaginary one real in another.", "The spectrum is that of this magnetic state, and weak moments that the real metal lacks could hide an instability.", "The dispersion's lines are in the reciprocal axes of the conventional cell, and run from Γ up to the wave that doubles the primitive cell. A point with * is interpolated, which is least sure for the lowest branches, and can make a real mode imaginary. On a superlattice under 10 Å across, a low mode with * can be off by half or more, as one was in our test of HfVGe. Only the lowest and the highest modes are listed, and … stands for the rest.", "A negative frequency is an imaginary one.", "Wavevectors q are in the reciprocal axes of the conventional cell.", "The values leave out spin–orbit coupling.", "The remaining notes are on the crystal's structure and ground state.", "Without a U, r²SCAN can turn an insulating oxide or halide with moments into a metal.", "r²SCAN can give a metal moments that are too large, or that the real one lacks, and can choose the wrong order."], "caution": "Some of these results are doubtful; see the notes after them.", "structure": {"cell": {"a": 22.361, "b": 3.836, "c": 17.788, "beta": 123.51}, "sites": [["Ta", "4c", 0.0377, 0.0048, 0.2887], ["Ta", "4c", 0.0846, 1, 0.6229], ["Ta", "4c", 0.1287, 0.5086, 0.2269], ["Ta", "4c", 0.1302, 0.9904, 0.9553], ["Ta", "4c", 0.2046, 1.0023, 0.5312], ["Ta", "4c", 0.2489, 0.4944, 0.134], ["Nb", "2a", 0, 0.2505, 0], ["O", "2b", 0, -0.0005, 0.5], ["O", "4c", 0.0235, 1.0029, 0.6729], ["O", "4c", 0.036, 0.5078, 0.1038], ["O", "4c", 0.0478, -0.001, 0.8423], ["O", "4c", 0.0516, 0.5043, 0.2727], ["O", "4c", 0.075, 0.9915, 0.0142], ["O", "4c", 0.083, 0.5001, 0.621], ["O", "4c", 0.108, 0.0061, 0.234], ["O", "4c", 0.1235, 0.0033, 0.4061], ["O", "4c", 0.1485, 1.0012, 0.5772], ["O", "4c", 0.151, 0.4931, 0.9913], ["O", "4c", 0.1723, 0.9967, 0.7493], ["O", "4c", 0.1821, 0.4998, 0.1771], ["O", "4c", 0.1957, 0.9954, 0.9185], ["O", "4c", 0.2061, 0.5041, 0.3491], ["O", "4c", 0.2221, 0.5027, 0.5198], ["O", "4c", 0.2254, 0.9948, 0.1025]], "relaxed_in": "r²SCAN", "starting_structure": "a guess, made by putting other elements into another crystal's structure, and relaxing or resizing it with learned potentials"}, "values": {"has_imaginary_modes": true, "most_imaginary_frequency_cm-1": -98, "most_imaginary_at": "q = (1/2, 1/2, 1/2)", "highest_frequency_cm-1": 1037, "optical_frequencies_at_gamma_cm-1": [38, 40, 51, 52, 57, 62, 65, 67, 69, 71, 92, 96, 96, 99, 100, 102, 102, 106, 117, 119, 124, 128, 131, 145, 149, 151, 154, 160, 160, 166, 168, 170, 174, 181, 187, 190, 190, 195, 197, 198, 199, 203, 204, 207, 216, 217, 219, 223, 226, 228, 230, 231, 234, 236, 239, 239, 243, 243, 246, 255, 258, 260, 260, 264, 266, 267, 270, 272, 275, 277, 283, 283, 288, 290, 290, 300, 300, 304, 311, 319, 335, 343, 344, 351, 362, 363, 367, 380, 387, 392, 394, 403, 404, 430, 431, 435, 438, 458, 463, 466, 470, 478, 502, 503, 512, 515, 520, 568, 578, 616, 622, 639, 642, 646, 650, 650, 656, 662, 670, 685, 693, 705, 714, 749, 797, 835, 870, 889, 906, 925, 926, 949, 956, 984, 1005], "frequencies_at_zone_boundary_cm-1": {"q = (1/2, 1/2, 1/2)": [-98, 60, 65, 68, 70, 74, 76, 83, 84, 90, 91, 93, 98, 101, 110, 118, 126, 127, 131, 139, 141, 143, 145, 146, 150, 153, 157, 162, 164, 167, 171, 174, 176, 182, 184, 186, 188, 192, 195, 198, 199, 205, 208, 212, 213, 218, 219, 223, 224, 227, 228, 236, 238, 246, 250, 251, 256, 257, 259, 264, 265, 269, 275, 277, 281, 285, 287, 291, 296, 302, 309, 312, 321, 323, 333, 338, 341, 344, 347, 350, 352, 357, 361, 362, 365, 371, 374, 378, 381, 382, 383, 387, 388, 393, 394, 396, 399, 404, 413, 415, 421, 424, 442, 444, 473, 588, 590, 614, 616, 625, 637, 637, 655, 659, 668, 672, 679, 685, 688, 692, 697, 703, 710, 717, 750, 830, 854, 861, 885, 905, 918, 941, 952, 955, 968, 970, 984, 1037], "q = (1/2, 1/2, 0)": [-98, 61, 64, 67, 72, 76, 76, 80, 84, 89, 91, 92, 98, 103, 106, 121, 127, 129, 132, 137, 141, 143, 146, 148, 150, 153, 157, 160, 163, 166, 170, 175, 176, 182, 185, 187, 188, 191, 194, 195, 200, 204, 207, 212, 213, 217, 218, 225, 226, 230, 232, 238, 240, 245, 246, 251, 254, 255, 258, 262, 264, 271, 274, 278, 280, 284, 289, 292, 297, 302, 308, 314, 319, 325, 328, 338, 343, 344, 348, 348, 352, 355, 359, 367, 370, 372, 373, 376, 377, 379, 383, 385, 389, 394, 395, 397, 399, 405, 411, 417, 420, 424, 442, 444, 473, 589, 590, 613, 617, 625, 636, 638, 656, 658, 669, 671, 682, 683, 686, 694, 697, 703, 710, 717, 749, 831, 849, 870, 880, 908, 914, 941, 952, 956, 968, 970, 984, 1037], "q = (0, 0, 1/2)": [26, 27, 37, 37, 42, 42, 52, 58, 60, 60, 63, 66, 84, 90, 90, 95, 98, 98, 100, 100, 103, 108, 118, 124, 125, 142, 147, 151, 154, 155, 158, 161, 165, 171, 171, 179, 182, 184, 189, 189, 192, 196, 196, 200, 203, 203, 210, 212, 212, 220, 224, 226, 227, 229, 234, 236, 238, 240, 242, 243, 250, 251, 254, 254, 261, 262, 264, 268, 270, 271, 274, 278, 279, 281, 281, 287, 289, 292, 294, 297, 304, 305, 324, 327, 332, 348, 357, 357, 361, 368, 379, 387, 389, 400, 401, 408, 424, 435, 435, 441, 457, 464, 465, 473, 477, 502, 502, 512, 516, 520, 568, 578, 613, 616, 642, 646, 649, 651, 655, 661, 666, 672, 678, 706, 711, 716, 719, 796, 844, 854, 881, 902, 914, 931, 956, 967, 984, 1003], "q = (1, 0, 1/2)": [32, 33, 35, 43, 44, 44, 55, 55, 57, 59, 63, 72, 78, 83, 97, 97, 98, 100, 100, 101, 107, 112, 114, 121, 121, 132, 134, 143, 151, 155, 161, 166, 168, 169, 178, 178, 183, 185, 186, 190, 191, 197, 203, 203, 204, 207, 207, 212, 213, 219, 221, 221, 230, 232, 233, 234, 239, 241, 241, 244, 246, 249, 251, 256, 256, 262, 265, 265, 271, 274, 275, 279, 279, 283, 284, 288, 290, 293, 294, 298, 304, 312, 322, 332, 343, 349, 358, 360, 363, 372, 382, 390, 391, 392, 395, 405, 428, 431, 433, 438, 458, 467, 467, 472, 475, 502, 505, 512, 515, 520, 568, 578, 613, 625, 637, 642, 645, 652, 652, 654, 659, 673, 679, 706, 712, 716, 740, 791, 868, 870, 898, 899, 904, 926, 950, 964, 973, 1008], "q = (1, 0, 0)": [34, 34, 41, 43, 44, 49, 57, 57, 58, 64, 65, 68, 70, 80, 97, 97, 97, 99, 100, 100, 102, 106, 111, 124, 125, 127, 132, 152, 152, 156, 163, 167, 169, 170, 172, 176, 183, 184, 185, 192, 192, 194, 197, 202, 204, 206, 210, 212, 217, 221, 223, 224, 228, 231, 232, 234, 236, 239, 240, 244, 246, 249, 254, 257, 258, 262, 264, 268, 272, 274, 276, 278, 279, 283, 285, 288, 292, 296, 303, 304, 306, 308, 326, 332, 333, 342, 348, 364, 367, 373, 381, 383, 389, 396, 401, 407, 424, 431, 432, 443, 460, 463, 471, 473, 475, 502, 503, 513, 515, 520, 568, 578, 609, 628, 633, 644, 645, 651, 651, 655, 664, 671, 696, 697, 707, 715, 754, 814, 820, 858, 903, 906, 919, 927, 937, 948, 998, 1001]}, "dispersion_cm-1": {"(ζ, 0, 0)": {"ζ = 0": [0, 0, 0, 38, 40, 51, 52, 57, 62, 65, 67, 69, 71, 92, 96, 97, 99, "…", 926, 949, 956, 984, 1005], "ζ = 1/2*": [22, 36, 36, 38, 45, 48, 51, 52, 54, 58, 63, 72, 80, 86, 96, "…", 932, 942, 955, 988, 1004], "ζ = 1": [33, 34, 41, 43, 44, 49, 57, 57, 58, 64, 65, 68, 70, 80, 97, "…", 927, 937, 948, 998, 1001]}, "(0, ζ, 0)": {"ζ = 0": [0, 0, 0, 38, 40, 51, 52, 57, 62, 65, 67, 69, 71, 92, 96, 97, 99, "…", 926, 949, 956, 984, 1005], "ζ = 1/2*": [-98, 60, 65, 68, 72, 72, 76, 81, 84, 89, 92, 92, 94, 101, 114, "…", 956, 968, 969, 984, 1037], "ζ = 1": [33, 34, 41, 43, 44, 49, 57, 57, 58, 64, 65, 68, 70, 80, 97, "…", 927, 937, 948, 998, 1001]}, "(0, 0, ζ)": {"ζ = 0": [0, 0, 0, 38, 40, 51, 52, 57, 62, 65, 67, 69, 71, 92, 96, 97, 99, "…", 926, 949, 956, 984, 1005], "ζ = 1/4*": [15, 19, 34, 37, 41, 46, 52, 56, 57, 58, 62, 75, 78, 92, 96, "…", 930, 952, 962, 984, 1004], "ζ = 1/2": [26, 27, 37, 37, 42, 42, 52, 58, 60, 60, 63, 66, 84, 90, 90, "…", 931, 956, 967, 984, 1003]}}, "density_of_states": {"bin_width_cm-1": 100, "percent_of_modes": [9, 21, 23, 16, 7, 3, 10, 3, 3, 5, 0], "percent_imaginary": 0.3}, "mean_frequency_cm-1": null, "zero_point_energy_meV_per_atom": null, "vibrational_entropy_J_per_K_mol_atoms": null, "isochoric_heat_capacity_J_per_K_mol_atoms": null}, "ground_state": {"method": "r²SCAN", "program": "our DFT code", "energy_above_hull_meV_per_atom": 25, "magnetic_order": "ferromagnetic", "kind_of_order_is_decided_in_this_method": false}, "notes_on_the_results": {"notes": ["The imaginary modes weren't calculated again with more k-points, although too few can make one where the bands are steep.", "There are imaginary modes at 2 of the 6 wavevectors that were calculated. The lowest calculated mode is 98i cm⁻¹ at q = (1/2, 1/2, 1/2). It has 99% of its kinetic energy on Ta. Ta moves furthest. So in r²SCAN the crystal would distort at 0 K, but that functional can invent such a mode in a magnetic metal. In our test it gave a stable ferromagnet (hcp Co) a mode of about 250i cm⁻¹ in two codes, where PBEsol has a real one at 266 cm⁻¹.", "The sums over the modes don't count as values, since they need every mode to be real. With every imaginary mode, which is 0.3% of all, taken as a real one of the same size, the sums over the zone give a mean frequency of 360 cm⁻¹, a zero-point energy of 67.0 meV per atom, and at 298 K an entropy of 21.0 and a heat capacity of 19.0 J/(K·mol of atoms). The lowest gap in the spectrum runs from 478 to 502 cm⁻¹.", "It's calculated as a metal, without LO–TO splitting, so if the real crystal has a gap, the top of each band of modes may be too low.", "The forces are those of its calculated ferromagnetic order at 0 K.", "The remaining notes are on the crystal's structure and ground state.", "The magnetic order is undecided, since the lowest states are too close to rank with confidence.", "The ground state's Fermi level lies about 0.4 eV below a gap of about 2.8 eV, with 1 hole between them for every 46 atoms. A functional without exact exchange, or a high symmetry, can spread out a carrier that the real crystal traps."]}, "run_times": {"this_property": ["Our DFT code, r²SCAN single point, 628 runs (spin-polarised): from 2.7 min (46 atoms, 96 k-points) to 32 min (92 atoms, 48 k-points) on 16 vCPUs (Intel Xeon), summing to 88 h.", "phonopy, phonon spectrum and thermal properties from given force constants (46 atoms): 8 s on 4 vCPUs (AMD EPYC).", "phonopy, phonon density of states from given force constants (46 atoms): 4 s on 4 vCPUs (AMD EPYC).", "phonopy, phonon dispersion from given force constants (46 atoms): 2 s on 4 vCPUs (AMD EPYC).", "Together these used 1413 vCPU-hours."]}}